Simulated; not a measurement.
{"property": "how strain changes a point defect's energies", "host": "wurtzite GaN", "formula": "GaN", "defect": "Mg on a site of Ga paired with P on a site of N", "symbol": "Mg_Ga–P_N", "method": "Plane-wave PAW DFT, in a supercell of 300 sites with one k-point at Γ, Gaussian smearing of 0.01 eV and no symmetry, at 0 K and without vibrations, dispersion or spin–orbit coupling. Each charge starts from its own lowest site, structure and spin, which a search of many sites, rebonded shapes and random moves had found in r²SCAN and HSE06, without strain and with an older build. HSE06 relaxed the atoms to 0.005 eV/Å without strain, and to 0.01 at each strain of the series. DD-r²SCAN and r²SCAN each moved the atoms again, without strain. Each method has its own lattice and elastic constants, and its cutoff's middle is 510 eV in HSE06, 570 eV in DD-r²SCAN and 570 eV in r²SCAN. DD-r²SCAN is a dielectric-dependent global hybrid on r²SCAN, whose 18.4% of exact exchange is the inverse of r²SCAN's optical permittivity. G₀W₀ gives only the slope of the host's gap, on r²SCAN's orbitals and lattice and among 6×6×2 k-points, and warned that its gap or screening isn't converged. Each relaxed cell was searched for lower electronic states, with an open shell's net spin held. A strained one starts from the unstrained structure and magnetic order, so another form may come lower under strain. Dipoles come from the stress less the perfect supercell's, averaged over the defect's own symmetry. Charged formation energies have Kumagai and Oba's correction, with r²SCAN's static permittivity and its slope in the strain. Their dipoles take the band edge's own slope, in place of the program's estimated offset.", "known_error": "Against measurements, and as a share of their mean size, HSE06 missed the volumes of 12 dopants in Si, Ge, GaAs and diamond by 20% on average, the pressure shifts of 16 levels in Si, Ge, GaAs and InP by 19%, and the traceless dipoles of 6 defects in Si and diamond by 26%, with every clear sign right. Most of those levels' shifts are largely the band's own. No other host was checked, and so no oxide or nitride.", "definitions": "Strain and stress are positive in tension. The conventional cell's a lies along x and its b in the plane of x and y, and tensors are listed as xx, yy, zz, yz, xz and xy. The elastic dipole is minus the formation energy's slope in the strain, with the atoms' chemical potentials fixed. The relaxation volume is that energy's slope in the pressure, where 1 Å³ is 6.24 meV/GPa. It's the crystal's change of volume at a fixed number of sites. An atom's listed neighbours are only its nearest, and may leave out bonds that are over about a tenth longer. A charged defect's values depend on where its electrons go, and have the Fermi level tied to the valence band's top unless they name the conduction band. Where a strain splits either edge, dipoles and slopes take its mean, while the series takes the highest valence state and the lowest conduction one. Under biaxial strain the crystal is a film on the named plane with a free face, and under uniaxial stress a bar along the named direction with free sides, both by linear elasticity. The values hold only for the printed form and its copies under the host's symmetry. Any form on an unlike site or along an unlike bond (basal instead of along c, or the reverse) wasn't strained, though it can lie close in energy and have slopes of the other sign.", "notes": ["At the charge -1: In the search this pair lay above its separated parts at every Fermi level, so it isn't bound, and would last only while they can't move.", "By the search it can also take the charge +5, at which it wasn't strained."], "host_crystal": {"space_group": "P6_3mc", "a_b_c_Å": {"HSE06": [3.185, 3.185, 5.178], "DD-r²SCAN": [3.171, 3.171, 5.157], "r²SCAN": [3.184, 3.184, 5.184]}, "volume_per_atom_Å3": {"HSE06": 11.37, "DD-r²SCAN": 11.23, "r²SCAN": 11.38}, "bulk_modulus_GPa": {"HSE06": 199, "DD-r²SCAN": 209, "r²SCAN": 196}, "elastic_constants_in_HSE06_GPa": {"C11": 368, "C12": 134, "C13": 96, "C33": 402, "C44": 101, "C66": 117}, "band_gap_eV": {"HSE06": 3.22, "DD-r²SCAN": 3.81, "r²SCAN": 2.37}, "gap_under_pressure_meV_per_GPa": {"HSE06": 38.6, "DD-r²SCAN": 37.6, "r²SCAN": 35.7, "G₀W₀": 46.2}, "dipole_to_add_per_unit_charge_for_the_conduction_band_in_HSE06_eV": [5.9, 5.9, 11.2, 0.0, 0.0, 0.0]}, "states": [{"charge": 0, "net_spin_μB": 1, "structure_in_HSE06": {"point_group_within_0.04_Å": "3m", "in_words": "One Mg has 3 N at 1.99 Å, 1 P at 2.49 Å and 3 Ga at 2.79 Å, and lies 0.59 Å from a site of Ga, which in the perfect crystal has 4 neighbours at a mean 1.95 Å. One P has 3 Ga at 2.23 Å and 1 Mg at 2.49 Å, and lies on a site of N, which in the perfect crystal has 4 neighbours at a mean 1.95 Å. The largest moments, in μB, are 0.49 on P.", "nearest_atoms_Å": ["Mg 0.00 0.00 -1.25", "P 0.00 0.00 1.25", "N 1.72 -0.99 -1.35", "N 0.00 1.99 -1.35", "N -1.72 -0.99 -1.35", "Ga 1.82 -1.05 1.99", "Ga 0.00 2.10 1.99", "Ga -1.82 -1.05 1.99", "Ga 1.66 -0.96 -3.28", "Ga 0.00 1.92 -3.28", "Ga -1.66 -0.96 -3.28"]}, "Bader_charges_and_volumes_in_HSE06": "Mg +1.67 e and 4.9 Å³; P -0.96 e and 22.2 Å³; the perfect host's Ga +1.69 e and 9.1 Å³; the perfect host's N -1.69 e and 13.7 Å³", "elastic_dipole_eV": {"HSE06": [24.1, 24.1, 12.4, 0.0, 0.0, 0.0], "DD-r²SCAN": [25.2, 25.2, 12.8, 0.0, 0.0, 0.0], "r²SCAN": [23.8, 23.8, 12.0, 0.0, 0.0, 0.0]}, "relaxation_volume_Å3": {"HSE06": 16.3, "DD-r²SCAN": 16.1, "r²SCAN": 16.2}, "slopes_of_the_formation_energy": {"meV_per_%_of_biaxial_strain": {"(0 0 1)": {"HSE06": -424, "DD-r²SCAN": -441, "r²SCAN": -420}}, "meV_per_%_of_strain_under_uniaxial_stress": {"[1 0 0]": {"HSE06": -144, "DD-r²SCAN": -148, "r²SCAN": -142}}}}, {"charge": -1, "net_spin_μB": 0, "structure_in_HSE06": {"point_group_within_0.1_Å": "3m", "in_words": "One Mg has 3 N at 2.02 Å, 1 P at 2.34 Å and 3 Ga at 2.87 Å, and lies 0.50 Å from a site of Ga, which in the perfect crystal has 4 neighbours at a mean 1.95 Å. One P has 3 Ga at 2.19 Å and 1 Mg at 2.34 Å, and lies on a site of N, which in the perfect crystal has 4 neighbours at a mean 1.95 Å.", "nearest_atoms_Å": ["Mg 0.00 0.00 -1.17", "P 0.00 0.00 1.17", "N 1.73 -1.00 -1.41", "N 0.00 2.00 -1.41", "N -1.73 -1.00 -1.41", "Ga 1.76 -1.02 1.99", "Ga 0.00 2.03 1.99", "Ga -1.76 -1.02 1.99", "Ga 1.65 -0.95 -3.31", "Ga 0.00 1.91 -3.31", "Ga -1.65 -0.95 -3.31"]}, "Bader_charges_and_volumes_in_HSE06": "Mg +1.67 e and 4.8 Å³; P -1.29 e and 22.5 Å³", "elastic_dipole_eV": {"HSE06": [21.2, 21.2, 20.2, 0.0, 0.0, 0.0], "DD-r²SCAN": [22.1, 22.1, 20.9, 0.0, 0.0, 0.0], "r²SCAN": [20.7, 20.7, 19.8, 0.0, 0.0, 0.0]}, "relaxation_volume_Å3": {"HSE06": 16.8, "DD-r²SCAN": 16.6, "r²SCAN": 16.6}, "relaxation_volume_with_the_Fermi_level_at_the_conduction_band_Å3": {"HSE06": 10.6, "DD-r²SCAN": 10.6, "r²SCAN": 10.9}, "slopes_of_the_formation_energy": {"meV_per_%_of_biaxial_strain": {"(0 0 1)": {"HSE06": -328, "DD-r²SCAN": -339, "r²SCAN": -320}}, "meV_per_%_of_strain_under_uniaxial_stress": {"[1 0 0]": {"HSE06": -111, "DD-r²SCAN": -114, "r²SCAN": -108}}}}], "levels": [{"transition": "(0/-1)", "above_the_valence_band_eV": {"HSE06": 1.09, "DD-r²SCAN": 1.32, "r²SCAN": 0.66}, "growth_of_its_distance_from_the_valence_band_meV_per_GPa": {"HSE06": 4, "DD-r²SCAN": 3, "r²SCAN": 3}, "growth_of_its_distance_from_the_conduction_band_meV_per_GPa": {"HSE06": 35, "DD-r²SCAN": 34, "r²SCAN": 33}}], "agreement_of_the_methods": "Each of the defect's volumes and slopes has 3 methods. Of the 8 that aren't close to zero, they agree on every sign, and their range is a median 5% of the largest size.", "series_in_HSE06": {"hydrostatic_pressure": {"volume_change_%": [-1.5, 0.0, 1.5], "pressure_GPa": [3.09, 0.0, -2.88], "band_gap_eV": [3.341, 3.225, 3.11], "charge_0": {"change_in_formation_energy_meV": [305, 0, -300], "mean_distance_from_Mg_to_its_3_nearest_N_Å": [1.979, 1.99, 2.001], "mean_distance_from_P_to_its_3_nearest_Ga_Å": [2.22, 2.229, 2.237]}, "charge_-1": {"change_in_formation_energy_meV": [316, 0, -311], "mean_distance_from_Mg_to_its_3_nearest_N_Å": [2.006, 2.017, 2.029], "mean_distance_from_P_to_its_3_nearest_Ga_Å": [2.184, 2.192, 2.2]}, "(0/-1)_above_the_valence_band_eV": [1.096, 1.085, 1.074]}, "biaxial_strain_on_(0 0 1)": {"strain_%": [-2.0, -1.0, 0.0, 1.0, 2.0], "stress_GPa": [-9.77, -4.71, 0.0, 4.37, 8.4], "volume_change_per_unit_strain": 1.52, "band_gap_eV": [3.321, 3.282, 3.225, 3.094, 2.944], "rise_of_the_valence_top_beyond_its_mean_slope_meV": [15, 4, 0, 62, 137], "charge_0": {"change_in_formation_energy_meV": [861, 427, 0, -420, -831], "mean_distance_from_Mg_to_its_3_nearest_N_Å": [1.954, 1.971, 1.99, 2.009, 2.03], "mean_distance_from_P_to_its_3_nearest_Ga_Å": [2.206, 2.217, 2.229, 2.241, 2.254]}, "charge_-1": {"change_in_formation_energy_meV": [639, 324, 0, -389, -790], "mean_distance_from_Mg_to_its_3_nearest_N_Å": [1.979, 1.997, 2.017, 2.038, 2.059], "mean_distance_from_P_to_its_3_nearest_Ga_Å": [2.172, 2.182, 2.192, 2.203, 2.214]}, "(0/-1)_above_the_valence_band_eV": [0.864, 0.982, 1.085, 1.116, 1.126]}, "uniaxial_stress_along_[1 0 0]": {"strain_%": [-1.0, 0.0, 1.0], "stress_GPa": [-3.15, 0.0, 3.02], "volume_change_per_unit_strain": 0.52, "band_gap_eV": [3.206, 3.225, 3.166], "rise_of_the_valence_top_beyond_its_mean_slope_meV": [39, 0, 36], "charge_0": {"change_in_formation_energy_meV": [142, 0, -145], "mean_distance_from_Mg_to_its_3_nearest_N_Å": [1.984, 1.99, 1.997], "mean_distance_from_P_to_its_3_nearest_Ga_Å": [2.225, 2.229, 2.233]}, "charge_-1": {"change_in_formation_energy_meV": [70, 0, -149], "mean_distance_from_Mg_to_its_3_nearest_N_Å": [2.01, 2.017, 2.024], "mean_distance_from_P_to_its_3_nearest_Ga_Å": [2.189, 2.192, 2.196]}, "(0/-1)_above_the_valence_band_eV": [1.013, 1.085, 1.082]}}, "run_times": ["HSE06 relaxation and search for lower states of the perfect supercell, in the DFT code (300 atoms): 44 s on one H100.", "HSE06 relaxation and search for lower states, in the DFT code, 2 runs (300 atoms): 52 to 53 s each on one H100.", "HSE06 relaxations and searches for lower states under strain of the perfect supercell, in the DFT code, 3 runs (300 atoms): 83 to 145 s each on one H200.", "HSE06 relaxations and searches for lower states under strain, in the DFT code, 2 runs (300 atoms): 352 to 377 s each on one H100.", "DD-r²SCAN relaxation and search for lower states of the perfect supercell, in the DFT code (300 atoms): 58 s on one H200.", "DD-r²SCAN relaxation and search for lower states, in the DFT code, 2 runs (300 atoms): 64 to 68 s each on one H100.", "r²SCAN relaxation and search for lower states of the perfect supercell, in the DFT code (300 atoms): 103 s on 32 vCPUs (AMD EPYC).", "r²SCAN relaxation and search for lower states, in the DFT code, 2 runs (300 atoms): 185 to 252 s each on 32 vCPUs (AMD EPYC 9755)."]}